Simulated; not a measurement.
{"formula": "Ra2BiF8", "space_group": "Imm2", "property": "Bader charges", "method": {"name": "r²SCAN, with Bader's analysis of the density", "program": "our DFT code", "known_error": "In our tests on over 100 crystals, our DFT code's and VASP's mean charges of an element differed by 0.01 e in the median, and by about 0.3 e at most, in perchlorates, where our DFT code's match a calculation with all the electrons."}, "notes": ["Sites are numbered by element in the order of the structure's list, and are given only where an element's atoms differ by 0.05 e or more.", "A Bader charge is not an oxidation state: in a salt it's usually smaller, and in an alloy it also counts how the atoms share the space.", "Our own script averages the atoms' charges, and gives any maximum of the density on a bond between two like atoms of a non-metal or metalloid to those atoms.", "The values leave out spin–orbit coupling.", "The remaining notes are on the crystal's structure and ground state.", "Nearly all the compounds of Ra from which the hull is built are copies of like elements' compounds, so a missing competing phase is likelier than usual.", "r²SCAN can choose the wrong magnetic order, or give one to a crystal that really has none."], "caution": "The crystal's structure or ground state is in some doubt; see the notes after the results.", "structure": {"cell": {"a": 5.725, "b": 13.393, "c": 4.696}, "sites": [["Ra", "4d", 0, 0.3192, 0], ["Bi", "2a", 0, 0, 0.1277], ["F", "4c", 0.2357, 0, 0.4795], ["F", "4d", 0, 0.2057, 0.483], ["F", "8e", 0.2586, 0.3838, 0.4986]], "relaxed_in": "r²SCAN", "starting_structure": "a guess, made by putting other elements into another crystal's structure, with its cell estimated from like compounds, by learned potentials and a fit to DFT's volumes"}, "values": {"mean_charges_e": {"Ra": 1.78, "Bi": 2.54, "F": -0.76}, "charges_of_unlike_sites_e": {"F1": -0.74, "F2": -0.85, "F3": -0.73}, "mean_basin_volumes_Å3": {"Ra": 25.6, "Bi": 14.8, "F": 14.2}}, "ground_state": {"method": "r²SCAN", "program": "our DFT code", "energy_above_hull_meV_per_atom": 13, "magnetic_order": "ferromagnetic", "kind_of_order_is_decided_in_this_method": false}, "notes_on_the_results": {"notes": ["The remaining notes are on the crystal's structure and ground state.", "The magnetic order is undecided, since a rougher run with opposed spins, which are slight within the atomic spheres, ended near or below parallel spins and wasn't followed up.", "In r²SCAN, a gap as narrow as this crystal's is often half the real one, or less.", "By the formula's charges, its Bi has a partly filled s shell, so in the real crystal those ions may split into two valences, and have no moments. In our tests the lowest forms of BaBiO₃, SrBiO₃ and BiO₂ had two Bi sites and no moments."]}, "run_times": {"this_property": ["Our DFT code, r²SCAN single point with Bader charges (11 atoms, 240 k-points, spin-polarised): 2.7 min on 4 vCPUs (Intel Xeon)."]}}